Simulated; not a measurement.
{"property": "how strain changes a point defect's energies", "host": "4H-SiC", "formula": "SiC", "defect": "Be on a site of Si paired with Sc on a site of Si", "symbol": "Be_Si–Sc_Si", "method": "Plane-wave PAW DFT, in a supercell of 400 sites with one k-point at Γ, Gaussian smearing of 0.01 eV and no symmetry, at 0 K and without vibrations, dispersion or spin–orbit coupling. Each charge starts from its own lowest site, structure and spin, which a search of many sites, rebonded shapes and random moves had found in r²SCAN and HSE06, without strain and with an older build. HSE06 relaxed the atoms to 0.005 eV/Å without strain, and to 0.01 at each strain of the series. DD-r²SCAN, r²SCAN and HSEsol each moved the atoms again, without strain. Each method has its own lattice and elastic constants, and its cutoff's middle is 390 eV in HSE06, 450 eV in DD-r²SCAN, 450 eV in r²SCAN and 570 eV in HSEsol. DD-r²SCAN is a dielectric-dependent global hybrid on r²SCAN, whose 15.1% of exact exchange is the inverse of r²SCAN's optical permittivity. G₀W₀ gives only the slope of the host's gap, on r²SCAN's orbitals and lattice and among 6×6×2 k-points. Each relaxed cell was searched for lower electronic states, with an open shell's net spin held. A strained one starts from the unstrained structure and magnetic order, so another form may come lower under strain. Dipoles come from the stress less the perfect supercell's, averaged over the defect's own symmetry. Charged formation energies have Kumagai and Oba's correction, with r²SCAN's static permittivity and its slope in the strain. Their dipoles take the band edge's own slope, in place of the program's estimated offset.", "known_error": "Against measurements, and as a share of their mean size, HSE06 missed the volumes of 12 dopants in Si, Ge, GaAs and diamond by 20% on average, the pressure shifts of 16 levels in Si, Ge, GaAs and InP by 19%, and the traceless dipoles of 6 defects in Si and diamond by 26%, with every clear sign right. Most of those levels' shifts are largely the band's own. No other host was checked, and so no oxide or nitride.", "definitions": "Strain and stress are positive in tension. The conventional cell's a lies along x and its b in the plane of x and y, and tensors are listed as xx, yy, zz, yz, xz and xy. The elastic dipole is minus the formation energy's slope in the strain, with the atoms' chemical potentials fixed. The relaxation volume is that energy's slope in the pressure, where 1 Å³ is 6.24 meV/GPa. It's the crystal's change of volume at a fixed number of sites. An atom's listed neighbours are only its nearest, and may leave out bonds that are over about a tenth longer. A charged defect's values depend on where its electrons go, and have the Fermi level tied to the valence band's top unless they name the conduction band. Where a strain splits either edge, dipoles and slopes take its mean, while the series takes the highest valence state and the lowest conduction one. Under biaxial strain the crystal is a film on the named plane with a free face, and under uniaxial stress a bar along the named direction with free sides, both by linear elasticity. Slopes are for the printed orientation under each equivalent plane or direction. The series takes at each sign the one that lowers the energy most, as if the defect could turn. Each charge is oriented and turned by itself, so the difference of two charges' printed slopes needn't be a level's. The values hold only for the printed form and its copies under the host's symmetry. Any form on an unlike site or along an unlike bond (basal instead of along c, or the reverse) wasn't strained, though it can lie close in energy and have slopes of the other sign.", "notes": ["By the search it can also take the charge -3 and +1, at which it wasn't strained.", "At a biaxial strain of -2% in HSE06, the charge 0 may have changed its form, as an atom moved 0.36 Å.", "r²SCAN has no value for the charge -1, since an atom moved 0.37 Å from HSE06's structure.", "At a biaxial strain of +2% in HSE06, the charge -1 may have changed its form, as an atom moved 0.30 Å and its energy is 26 meV higher than the stresses account for."], "host_crystal": {"space_group": "P6_3mc", "a_b_c_Å": {"HSE06": [3.073, 3.073, 10.056], "DD-r²SCAN": [3.069, 3.069, 10.048], "r²SCAN": [3.078, 3.078, 10.077], "HSEsol": [3.062, 3.062, 10.021]}, "volume_per_atom_Å3": {"HSE06": 10.28, "DD-r²SCAN": 10.25, "r²SCAN": 10.33, "HSEsol": 10.17}, "bulk_modulus_GPa": {"HSE06": 233, "DD-r²SCAN": 235, "r²SCAN": 227, "HSEsol": 238}, "elastic_constants_in_HSE06_GPa": {"C11": 528, "C12": 115, "C13": 58, "C33": 577, "C44": 171, "C66": 207}, "band_gap_eV": {"HSE06": 3.15, "DD-r²SCAN": 3.51, "r²SCAN": 2.61, "HSEsol": 3.09}, "gap_under_pressure_meV_per_GPa": {"HSE06": 2.4, "DD-r²SCAN": 3.0, "r²SCAN": 2.2, "HSEsol": 2.3, "G₀W₀": 4.4}, "dipole_to_add_per_unit_charge_for_the_conduction_band_in_HSE06_eV": [-2.6, -2.6, 6.7, 0.0, 0.0, 0.0]}, "states": [{"charge": 0, "net_spin_μB": 1, "structure_in_HSE06": {"point_group_within_0.04_Å": "1", "in_words": "One Sc has 3 C at 2.11 to 2.17 Å, 1 C at 2.39 Å, 1 Be at 2.88 Å and 3 Si at 2.92 to 3.04 Å, and lies 0.36 Å from a site of Si, which in the perfect crystal has 4 neighbours at a mean 1.88 Å. One Be has 4 C at 1.76 to 1.91 Å, and lies 0.34 Å from a site of Si, which in the perfect crystal has 4 neighbours at a mean 1.88 Å. One C lies between the sites, with 1 C at 1.50 Å and 2 Si at 1.95 to 1.96 Å. A site of C, which in the perfect crystal has 4 neighbours at a mean 1.88 Å, is empty, with 1 Sc at 1.53 Å, 2 Si at 1.99 to 2.00 Å and 1 Be at 2.13 Å from its middle. The host's other largest moves are C by 0.82 Å. The largest moments, in μB, are 0.22 on C and 0.20 on C.", "nearest_atoms_Å": ["Sc -1.08 -1.15 0.19", "C 0.85 0.12 -0.45", "Be 0.01 1.50 0.53", "C 1.62 1.41 -0.47", "C -1.37 2.21 -0.28", "C 0.20 1.32 2.27", "Si 0.30 -0.36 -2.26", "Si 1.91 -1.30 0.37", "C -2.98 -0.37 -0.31", "C -1.30 -1.34 2.33", "C -1.31 -3.24 -0.30", "Si -2.88 -0.43 -2.15"]}, "Bader_charges_and_volumes_in_HSE06": "Sc +1.81 e and 9.6 Å³; Be +1.64 e and 1.9 Å³; C -1.81 e and 13.5 Å³; the perfect host's C -2.87 e and 16.3 Å³; the perfect host's Si +2.87 e and 4.3 Å³", "elastic_dipole_eV": {"HSE06": [14.9, 2.8, 11.6, 0.0, -1.6, -9.9], "DD-r²SCAN": [15.4, 3.1, 12.1, 0.1, -1.7, -10.2], "r²SCAN": [14.6, 2.3, 11.7, 0.0, -1.6, -9.9], "HSEsol": [14.7, 1.9, 11.1, -0.3, -1.6, -9.7]}, "relaxation_volume_Å3": {"HSE06": 6.8, "DD-r²SCAN": 7.0, "r²SCAN": 6.8, "HSEsol": 6.2}, "slopes_of_the_formation_energy": {"meV_per_%_of_biaxial_strain": {"(0 0 1)": {"HSE06": -154, "DD-r²SCAN": -163, "r²SCAN": -149, "HSEsol": -143}}, "meV_per_%_of_strain_under_uniaxial_stress": {"[1 0 0]": {"HSE06": -134, "DD-r²SCAN": -139, "r²SCAN": -133, "HSEsol": -134}, "[1 1 0]": {"HSE06": 79, "DD-r²SCAN": 78, "r²SCAN": 80, "HSEsol": 85}, "[0 1 0]": {"HSE06": -128, "DD-r²SCAN": -134, "r²SCAN": -126, "HSEsol": -119}}}}, {"charge": -1, "net_spin_μB": 0, "structure_in_HSE06": {"point_group_within_0.1_Å": "1", "in_words": "One Sc has 3 C at 2.10 to 2.19 Å, 1 C at 2.35 Å, 1 Be at 2.82 Å and 3 Si at 2.92 to 3.02 Å, and lies 0.35 Å from a site of Si, which in the perfect crystal has 4 neighbours at a mean 1.88 Å. One Be has 4 C at 1.76 to 1.93 Å, and lies 0.32 Å from a site of Si, which in the perfect crystal has 4 neighbours at a mean 1.88 Å. One C lies between the sites, with 1 Be at 1.76 Å, 1 C at 1.85 Å, 2 Si at 1.94 Å and 1 Sc at 2.35 Å. A site of C, which in the perfect crystal has 4 neighbours at a mean 1.88 Å, is empty, with 1 Sc at 1.55 Å, 2 Si at 1.94 to 1.95 Å and 1 Be at 2.09 Å from its middle. The host's other largest moves are C by 0.44 Å.", "nearest_atoms_Å": ["C -0.26 -0.77 -0.40", "Sc -0.44 1.50 0.18", "Be 1.24 -0.74 0.51", "C 1.03 -0.84 2.28", "C 2.60 0.08 -0.30", "C 0.69 -2.36 -0.39", "Si -2.03 -1.03 0.34", "Si -0.47 -0.16 -2.23", "C 1.16 2.76 -0.33", "C -0.52 1.79 2.32", "C -2.17 2.74 -0.32", "Si 1.05 2.69 -2.16"]}, "Bader_charges_and_volumes_in_HSE06": "Sc +1.82 e and 9.5 Å³; Be +1.64 e and 1.8 Å³; C -2.07 e and 14.5 Å³", "elastic_dipole_eV": {"HSE06": [4.5, -1.9, 12.8, 5.1, 0.5, 15.3], "DD-r²SCAN": [5.3, -0.7, 13.5, 5.2, 0.5, 15.0], "HSEsol": [3.9, -2.4, 12.3, 5.2, 0.4, 15.4]}, "relaxation_volume_Å3": {"HSE06": 3.6, "DD-r²SCAN": 4.1, "HSEsol": 3.1}, "relaxation_volume_with_the_Fermi_level_at_the_conduction_band_Å3": {"HSE06": 3.2, "DD-r²SCAN": 3.7, "HSEsol": 2.7}, "slopes_of_the_formation_energy": {"meV_per_%_of_biaxial_strain": {"(0 0 1)": {"HSE06": 0, "DD-r²SCAN": -22, "HSEsol": 11}}, "meV_per_%_of_strain_under_uniaxial_stress": {"[1 0 0]": {"HSE06": -39, "DD-r²SCAN": -45, "HSEsol": -34}, "[1 1 0]": {"HSE06": -141, "DD-r²SCAN": -147, "HSEsol": -139}, "[0 1 0]": {"HSE06": 179, "DD-r²SCAN": 165, "HSEsol": 186}}}}, {"charge": -2, "net_spin_μB": 1, "structure_in_HSE06": {"point_group_within_0.04_Å": "m", "in_words": "One Sc has 4 C at 2.09 to 2.24 Å, 1 Be at 2.85 Å and 2 Si at 2.92 Å, and lies 0.31 Å from a site of Si, which in the perfect crystal has 4 neighbours at a mean 1.88 Å. One Be has 4 C at 1.87 to 1.91 Å, and lies on a site of Si, which in the perfect crystal has 4 neighbours at a mean 1.89 Å. The host's other largest moves are C by 0.40 Å. The largest moments, in μB, are 0.46 on C and 0.13 on Sc.", "nearest_atoms_Å": ["Sc -0.74 -0.43 1.14", "Be 0.74 0.43 -1.14", "C 2.26 -0.49 -1.72", "C 0.70 2.20 -1.72", "C 1.03 0.59 0.70", "C -0.86 -0.49 -1.63", "C -0.84 -2.48 0.73", "C -2.57 0.52 0.73", "C -0.82 -0.47 3.38", "Si -0.84 -2.29 -1.10", "Si -2.40 0.42 -1.10"]}, "Bader_charges_and_volumes_in_HSE06": "Sc +1.79 e and 9.2 Å³; Be +1.65 e and 1.9 Å³", "elastic_dipole_eV": {"HSE06": [12.8, 12.7, 8.5, 0.8, 1.3, 0.1], "DD-r²SCAN": [13.3, 13.3, 8.9, 0.8, 1.3, 0.1], "r²SCAN": [12.3, 12.3, 8.6, 0.7, 1.2, 0.0], "HSEsol": [12.5, 12.4, 8.2, 0.7, 1.3, 0.1]}, "relaxation_volume_Å3": {"HSE06": 7.8, "DD-r²SCAN": 8.1, "r²SCAN": 7.8, "HSEsol": 7.4}, "relaxation_volume_with_the_Fermi_level_at_the_conduction_band_Å3": {"HSE06": 7.1, "DD-r²SCAN": 7.1, "r²SCAN": 7.1, "HSEsol": 6.7}, "slopes_of_the_formation_energy": {"meV_per_%_of_biaxial_strain": {"(0 0 1)": {"HSE06": -239, "DD-r²SCAN": -250, "r²SCAN": -231, "HSEsol": -233}}, "meV_per_%_of_strain_under_uniaxial_stress": {"[1 0 0], [1 1 0]": {"HSE06": -95, "DD-r²SCAN": -100, "r²SCAN": -92, "HSEsol": -92}, "[0 1 0]": {"HSE06": -93, "DD-r²SCAN": -99, "r²SCAN": -92, "HSEsol": -90}}}}], "levels": [{"transition": "(0/-1)", "above_the_valence_band_eV": {"HSE06": 0.45, "DD-r²SCAN": 0.55, "HSEsol": 0.41}, "growth_of_its_distance_from_the_valence_band_meV_per_GPa": {"HSE06": -20, "DD-r²SCAN": -18, "HSEsol": -20}, "growth_of_its_distance_from_the_conduction_band_meV_per_GPa": {"HSE06": 22, "DD-r²SCAN": 21, "HSEsol": 22}}, {"transition": "(-1/-2)", "notes": ["These charges' lowest forms are different centres, on unlike sites, along unlike axes or with their parts exchanged. So this level and its shifts hold only if the defect can move from one to the other."], "above_the_valence_band_eV": {"HSE06": 1.27, "DD-r²SCAN": 1.2, "HSEsol": 1.36}, "growth_of_its_distance_from_the_valence_band_meV_per_GPa": {"HSE06": 27, "DD-r²SCAN": 24, "HSEsol": 27}, "growth_of_its_distance_from_the_conduction_band_meV_per_GPa": {"HSE06": -24, "DD-r²SCAN": -21, "HSEsol": -25}}], "agreement_of_the_methods": "Each of the defect's volumes and slopes has 3 to 4 methods. Of the 20 that aren't close to zero, they differ on the sign of 1 (the biaxial slope for the charge -1 on (0 0 1)), and their range is a median 10% of the largest size. They agree on the order of the charges' volumes.", "series_in_HSE06": {"hydrostatic_pressure": {"volume_change_%": [-1.5, 0.0, 1.5], "pressure_GPa": [3.6, 0.0, -3.38], "band_gap_eV": [3.154, 3.146, 3.137], "charge_0": {"change_in_formation_energy_meV": [141, 0, -152], "mean_distance_from_Sc_to_its_3_nearest_C_Å": [2.137, 2.147, 2.156], "mean_distance_from_Be_to_its_4_nearest_C_Å": [1.816, 1.829, 1.841]}, "charge_-1": {"change_in_formation_energy_meV": [73, 0, -81], "mean_distance_from_Sc_to_its_4_nearest_C_Å": [2.19, 2.2, 2.211], "mean_distance_from_Be_to_its_4_nearest_C_Å": [1.802, 1.814, 1.826]}, "charge_-2": {"change_in_formation_energy_meV": [169, 0, -172], "mean_distance_from_Sc_to_its_4_nearest_C_Å": [2.122, 2.133, 2.143], "mean_distance_from_Be_to_its_4_nearest_C_Å": [1.864, 1.878, 1.891]}, "(0/-1)_above_the_valence_band_eV": [0.383, 0.451, 0.521], "(-1/-2)_between_different_centres_above_the_valence_band_eV": [1.371, 1.275, 1.184]}, "biaxial_strain_on_(0 0 1)": {"strain_%": [-2.0, -1.0, 0.0, 1.0, 2.0], "stress_GPa": [-13.71, -6.58, 0.0, 6.06, 11.62], "volume_change_per_unit_strain": 1.8, "band_gap_eV": [2.986, 3.073, 3.146, 3.145, 3.042], "rise_of_the_valence_top_beyond_its_mean_slope_meV": [14, 3, 0, 62, 158], "charge_0": {"change_in_formation_energy_meV": [135, 127, 0, -176, -393], "mean_distance_from_Sc_to_its_3_nearest_C_Å": [2.122, 2.135, 2.147, 2.158, 2.17], "mean_distance_from_Be_to_its_4_nearest_C_Å": [1.792, 1.815, 1.829, 1.841, 1.854]}, "charge_-1": {"change_in_formation_energy_meV": [-81, -20, 0, -78, -228], "mean_distance_from_Sc_to_its_4_nearest_C_Å": [2.171, 2.186, 2.2, 2.214, 2.194], "mean_distance_from_Be_to_its_4_nearest_C_Å": [1.788, 1.801, 1.814, 1.828, 1.885]}, "charge_-2": {"change_in_formation_energy_meV": [409, 222, 0, -372, -826], "mean_distance_from_Sc_to_its_4_nearest_C_Å": [2.1, 2.116, 2.133, 2.149, 2.166], "mean_distance_from_Be_to_its_4_nearest_C_Å": [1.842, 1.86, 1.878, 1.895, 1.914]}, "(0/-1)_above_the_valence_band_eV": [0.234, 0.303, 0.451, 0.549, 0.615], "(-1/-2)_between_different_centres_above_the_valence_band_eV": [1.765, 1.517, 1.275, 0.981, 0.676]}, "uniaxial_stress_along_[1 0 0]_unless_another_is_named": {"strain_%": [-1.0, 0.0, 1.0], "stress_GPa": [-5.12, 0.0, 4.87], "volume_change_per_unit_strain": 0.71, "band_gap_eV": [3.04, 3.146, 3.068], "rise_of_the_valence_top_beyond_its_mean_slope_meV": [55, 0, 50], "charge_0": {"direction": ["[1 1 0]", null, "[1 0 0]"], "change_in_formation_energy_meV": [-93, 0, -142], "mean_distance_from_Sc_to_its_3_nearest_C_Å": [2.143, 2.147, 2.152], "mean_distance_from_Be_to_its_4_nearest_C_Å": [1.828, 1.829, 1.835]}, "charge_-1": {"direction": ["[0 1 0]", null, "[1 1 0]"], "change_in_formation_energy_meV": [-245, 0, -197], "mean_distance_from_Sc_to_its_4_nearest_C_Å": [2.195, 2.2, 2.21], "mean_distance_from_Be_to_its_4_nearest_C_Å": [1.811, 1.814, 1.821]}, "charge_-2": {"direction": ["[0 1 0]", null, "[1 0 0]"], "change_in_formation_energy_meV": [-23, 0, -202], "mean_distance_from_Sc_to_its_4_nearest_C_Å": [2.127, 2.133, 2.14], "mean_distance_from_Be_to_its_4_nearest_C_Å": [1.87, 1.878, 1.885]}, "(0/-1)_above_the_valence_band_eV": [0.299, 0.451, 0.396], "(-1/-2)_between_different_centres_above_the_valence_band_eV": [1.498, 1.275, 1.27]}}, "run_times": ["HSE06 relaxation and search for lower states of the perfect supercell, in the DFT code (400 atoms): 36 s on one H200.", "HSE06 relaxation and search for lower states, in the DFT code, 3 runs (400 atoms): 36 to 50 s each on one H100.", "HSE06 relaxations and searches for lower states under strain of the perfect supercell, in the DFT code, 4 runs (400 atoms): 63 to 113 s each on one H200.", "HSE06 relaxations and searches for lower states under strain of the perfect supercell, in the DFT code (400 atoms): 61 s on one H100.", "HSE06 relaxations and searches for lower states under strain, in the DFT code, 3 runs (400 atoms): 242 to 347 s each on one H100.", "DD-r²SCAN relaxation and search for lower states of the perfect supercell, in the DFT code (400 atoms): 45 s on one H100.", "DD-r²SCAN relaxation and search for lower states, in the DFT code, 3 runs (400 atoms): 52 to 60 s each on one H100.", "r²SCAN relaxation and search for lower states of the perfect supercell, in the DFT code (400 atoms): 122 s on 16 vCPUs (AMD EPYC).", "r²SCAN relaxation and search for lower states, in the DFT code, 3 runs (400 atoms): 330 to 455 s each on 16 vCPUs (AMD EPYC 9755).", "HSEsol relaxation and search for lower states of the perfect supercell, in the DFT code (400 atoms): 53 s on one H100.", "HSEsol relaxation and search for lower states, in the DFT code, 3 runs (400 atoms): 68 to 75 s each on one H100."]}